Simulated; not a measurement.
{"formula": "CdInSbSe", "space_group": "R3m", "property": "phonon spectrum", "method": {"name": "harmonic phonons by finite displacements in r²SCAN+rVV10", "program": "The DFT code for the forces and phonopy 4.13 for the dynamical matrices, with our own scripts for the force constants, their interpolation and the sums", "known_error": "In our tests of r²SCAN on insulators without moments, the highest optical frequency at Γ, without any longitudinal shift, was typically 1.3% from the measured one (91 crystals) and the entropy at 298 K 1.2% (62), with nine in ten within about 6 and 4%, but one soft polar mode was 30% too low. Those tests had phonopy's usual interpolation, and not this one, which hasn't been tested against measurement. It's least sure for the softest sound waves, which it can make too stiff or too soft, and so for the displacements, above all in layers, chains or molecules."}, "notes": ["The force constants are from frozen waves at 4 distinct wavevectors, on a superlattice that is at least 8 Å across.", "The band gap in r²SCAN+rVV10 is too small for Born charges, so the LO–TO splitting is left out near Γ, and the top of each band of modes may be too low. So may the highest frequency, and any gap between the bands may be too wide or not be real.", "On a superlattice under 10 Å across the displacements may be off by 5% or more, since it has few of the long waves on which they rest.", "The sums over the modes are given whether or not the crystal survives to each temperature, and leave out anharmonicity and thermal expansion.", "An instability between the calculated wavevectors could be missed, as could a weak one to a uniform strain.", "The Debye temperature is that of a Debye spectrum with the same mean frequency, and can lie far from the usual one, which rests on the sound waves.", "Wavevectors q are in the reciprocal axes of the conventional cell.", "The values leave out spin–orbit coupling.", "The remaining notes are on the crystal's structure and ground state.", "With spin–orbit coupling a gap in r²SCAN+rVV10 is usually too narrow, so it needn't be nearer the real one than the gap without."], "caution": "Some of these results are doubtful; see the notes after them.", "structure": {"cell": {"a": 4.493, "c": 21.742}, "sites": [["Cd", "3a", 0, 0, 0], ["In", "3a", 0, 0, 0.506], ["Sb", "3a", 0, 0, 0.1282], ["Se", "3a", 0, 0, 0.6278]], "relaxed_in": "r²SCAN+rVV10", "starting_structure": "a guess, made by putting other elements into a structure that a learned potential had relaxed, and scaling its cell"}, "values": {"has_imaginary_modes": false, "highest_frequency_cm-1": 207, "optical_frequencies_at_gamma_cm-1": [32, 32, 122, 144, 144, 164, 187, 190, 190], "frequencies_at_zone_boundary_cm-1": {"q = (0, 0, 3/2)": [25, 25, 31, 31, 76, 90, 144, 144, 174, 190, 190, 207], "q = (0, 1/2, 1)": [29, 33, 40, 41, 118, 144, 148, 152, 162, 178, 190, 191], "q = (1/2, 0, 1/2)": [34, 44, 54, 58, 108, 124, 148, 154, 166, 178, 190, 198]}, "dispersion_cm-1": {"(ζ, 0, 0)": {"ζ = 0": [0, 0, 0, 32, 32, 122, 144, 144, 164, 187, 190, 190], "ζ = 3/8*": [31, 41, 42, 63, 99, 131, 148, 149, 165, 179, 190, 196], "ζ = 3/4*": [34, 34, 39, 62, 85, 110, 146, 150, 167, 185, 190, 199], "ζ = 9/8*": [20, 33, 36, 41, 65, 105, 145, 146, 170, 189, 190, 201], "ζ = 3/2": [29, 33, 40, 41, 118, 144, 148, 152, 162, 178, 190, 191]}, "(ζ, ζ, 0)": {"ζ = 0": [0, 0, 0, 32, 32, 122, 144, 144, 164, 187, 190, 190], "ζ = 1/6*": [24, 42, 47, 64, 79, 126, 146, 149, 164, 179, 191, 196], "ζ = 1/4*": [32, 52, 61, 66, 100, 129, 147, 152, 162, 174, 193, 195], "ζ = 1/3*": [37, 42, 67, 73, 107, 131, 150, 154, 160, 172, 192, 196], "ζ = 1/2": [29, 33, 40, 41, 118, 144, 148, 152, 162, 178, 190, 191]}, "(0, 0, ζ)": {"ζ = 0": [0, 0, 0, 32, 32, 122, 144, 144, 164, 187, 190, 190], "ζ = 3/8*": [9, 9, 22, 32, 32, 119, 144, 144, 165, 190, 190, 191], "ζ = 3/4*": [16, 16, 32, 32, 43, 112, 144, 144, 169, 190, 190, 198], "ζ = 9/8*": [23, 23, 31, 31, 63, 100, 144, 144, 173, 190, 190, 205], "ζ = 3/2": [25, 25, 31, 31, 76, 90, 144, 144, 174, 190, 190, 207]}}, "density_of_states": {"bin_width_cm-1": 20, "percent_of_modes": [1, 14, 14, 6, 3, 6, 6, 17, 13, 20, 0]}, "mean_frequency_cm-1": 118, "mean_frequency_by_element_cm-1": {"Cd": 90, "In": 122, "Sb": 126, "Se": 136}, "debye_temperature_of_the_mean_frequency_K": 227, "widest_gap_cm-1": 0, "zero_point_energy_meV_per_atom": 22.0, "vibrational_free_energy_meV_per_atom": {"50 K": 20, "100 K": 13, "200 K": -16, "298 K": -56, "600 K": -223, "1000 K": -505}, "vibrational_entropy_J_per_K_mol_atoms": {"50 K": 8.9, "100 K": 19.6, "200 K": 34.5, "298 K": 43.9, "600 K": 61.1, "1000 K": 73.7}, "isochoric_heat_capacity_J_per_K_mol_atoms": {"50 K": 11.5, "100 K": 19.1, "200 K": 23.2, "298 K": 24.1, "600 K": 24.7, "1000 K": 24.9}, "isochoric_specific_heat_at_298_K_J_per_g_K": 0.225, "mean_on_site_force_constant_N_per_m": {"Cd": 69, "In": 131, "Sb": 143, "Se": 97}, "rms_displacement_along_one_axis_at_298_K_Å": {"Cd": 0.149, "In": 0.141, "Sb": 0.133, "Se": 0.128}, "rms_displacement_along_one_axis_at_0_K_Å": {"Cd": 0.048, "In": 0.045, "Sb": 0.042, "Se": 0.046}, "rms_displacement_by_axis_at_298_K_Å": {"Cd": {"c": 0.145, "perpendicular to c": 0.151}, "In": {"c": 0.144, "perpendicular to c": 0.14}, "Sb": {"c": 0.131, "perpendicular to c": 0.134}, "Se": {"c": 0.13, "perpendicular to c": 0.128}}}, "ground_state": {"method": "r²SCAN+rVV10", "program": "dft", "energy_above_hull_meV_per_atom": 35, "magnetic_order": "none"}, "notes_on_the_results": {"notes": ["For the interpolation, each force constant is shared among its pair's periodic images, with weights that fall as the seventh power of their distance, and the shares are then adjusted to meet Born and Huang's conditions of rotational invariance and zero stress. That leaves the modes at the superlattice's own wavevectors as they were calculated.", "With so small a gap the electrons are smeared by 0.15 eV, as a metal's are, which can put some of them across it.", "The zone's boundary is listed only where a wave doubles the cell. The softest mode there has 40% of its kinetic energy on In, 39% on Sb and 13% on Cd, and moves the atoms mostly perpendicular to c.", "The spectrum has no gap wider than 6 cm⁻¹.", "The dispersion's lines are in the reciprocal axes of the conventional cell, and run from Γ up to the wave that doubles the primitive cell. A point with * is interpolated, which is least sure for the lowest branches, and can make a real mode imaginary, or an imaginary one real. On a superlattice under 10 Å across, a low mode with * can be off by half or more, as one was in our test of HfVGe. Without the LO–TO splitting, its longitudinal modes may be too low at ζ = 0, and any interpolated point is less sure.", "The remaining notes are on the crystal's structure and ground state.", "In r²SCAN+rVV10, a gap as narrow as this crystal's is often half the real one, or less."]}, "run_times": {"this_property": ["r²SCAN+rVV10 single point (4 atoms, 1,568 k-points): 39 s on 4 vCPUs (AMD EPYC).", "r²SCAN+rVV10 single point, 28 runs: from 26 s (4 atoms, 1,568 k-points) to 74 s (8 atoms, 784 k-points) on 16 vCPUs (AMD EPYC), summing to 23 min.", "phonopy, phonon spectrum and thermal properties from given force constants (4 atoms): 2 s on 4 vCPUs (AMD EPYC).", "phonopy, phonon spectrum and thermal properties from given force constants (4 atoms): 1 s on 1 vCPU (Intel Xeon).", "phonopy, phonon density of states from given force constants (4 atoms): 1 s on 1 vCPU (Intel Xeon).", "phonopy, phonon dispersion from given force constants (4 atoms): 1 s on 1 vCPU (Intel Xeon).", "Together these used 6.3 vCPU-hours."]}}